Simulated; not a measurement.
{"material": "Fd-3m TiW(110) [bcc (110)] on P2₁/c Ba₂TiO₄(10-1)", "family": "metals on semiconductors and insulators", "design": {"substrate": "Ba2TiO4", "film": "TiW", "fit": 1}, "method": "One abrupt interface between two stoichiometric slabs in vacuum, at 0 K, with the film strained to the substrate. Indices are on the axes of each space group's standard setting. Each crystal was relaxed beforehand in r²SCAN+rVV10 in VASP. The learned potential PET-MAD ranked its faces and endings, and with D3 chose the arrangement, and but for magnetic metals and some other magnets set the film's thinning and inner displacements and each slab's far face, which DFT holds as they are. r²SCAN+rVV10 in our DFT code (PAW, 480 eV, dipole correction) relaxed up to 6 Å on each side of the interface, and the same atoms of each slab alone, for up to three pairs of endings. The values are those of the pair with the highest work of separation less the cost of its two cuts, which is the potential's less what the bare slabs gain in DFT. Band edges are those of the unstrained bulk crystals in HSE06, plus any spin–orbit shift from r²SCAN in VASP, lined up by the atoms' potentials in each slab's middle, and followed to the interface along any field there.", "check_against_measurements": {"summary": "The barriers were compared with published measurements on 249 pairs, whatever face was measured and with a pair's two barriers related by its measured gap, and were 0.45 eV off for electrons and 0.53 for holes (root mean square), with the largest misses on wide gaps. Their differences between two substrates under one metal beat predicting none, though for electrons only narrowly without the gaps of over 5 eV, but those between two metals on one substrate didn't: they were 0.44 eV off against 0.38, though 70% of those measured at 0.2 eV or more had the right sign. The works were compared with those of 62 pairs, mostly from liquid drops on ceramics or glass and then raised by 28% (the median by which the solid metals' calculated surface energies exceed their liquids' measured surface tensions), and were 0.76 J/m² too high on average, most of all on nitrides, SiC and diamond, and their differences were worse than predicting none (1.04 against 0.54 J/m²). The dipole is unchecked. Where two metals' barriers were calculated to differ by 0.65 eV or more, the measured difference was typically a third of that, so a ranking of metals is the calculation's, and may not hold in real contacts. The 25 electron barriers that were calculated at 0.6 eV or less, with 1.5 eV or more for holes, were 0.5 eV too low on average. About a fifth of the library was added after this comparison: most of its magnets, ordered alloys and semimetals, every crystal of over 24 atoms, and those with Pr, Nd or a noble gas. Eleven electron barriers with those metals, seven of them Cr's, were then 0.77 eV off, or 0.43 without Cr on BN, which was 2.2 eV too low. Three more were stopped unfinished.", "properties": {"electron barrier": {"bar": "missed, with an error in a change of substrate of 0.63 eV, against a bar of 0.40 and 1.31 for predicting no change", "least_change_taken_as_resolved": "0.65 eV"}, "hole barrier": {"bar": "missed, with an error in a change of substrate of 0.80 eV, against a bar of 0.40 and 1.71 for predicting no change", "least_change_taken_as_resolved": "0.8 eV"}}, "failed": {"a barrier's change between two metals on one substrate": "an error of 0.44 eV, against a bar of 0.40 and 0.38 for predicting no change", "work of separation": "an error in a change of 1.04 J/m², against a bar of 0.45 and 0.54 for predicting no change"}}, "known_limit": "Against measurements of liquid metals on crystals with a gap, this method's works of separation did worse than predicting no change. They are those of ideal, clean faces, and can be many times the measured ones, above all on diamond, SiC and nitrides.", "warnings": ["Only those faces of Ba₂TiO₄ that have small cells were tried, so it may have one of lower energy.", "TiW is a small ordered cell, which stands for a crystal whose mixed atoms are usually disordered.", "Nothing tests how far the two crystals would react in time, or whether this interface could be grown. Other faces, endings or oxygen contents can give very different values."], "caution": "Some of these results are doubtful; see the notes after them.", "substrate": {"formula": "Ba2TiO4", "space_group": "P2_1/c", "lattice_lengths_A": [6.095, 7.654, 11.82], "face": "(10-1)", "cells_in_the_ending": 1, "outer_planes_before_relaxing": "O₂, O₂ at 1.2 Å, Ba₄Ti₂ at 1.5 Å, O₂ at 1.8 Å (the cut goes through a plane of O₄, and leaves it partly filled, with O₂)", "on_the_relaxed_bare_face": "each element's outermost atom lies at a depth of 0.0 Å for O, 0.5 Å for Ba and 1.2 Å for Ti", "hse06_gap_eV": 5.76, "r2scan_rvv10_gap_without_spin_orbit_coupling_eV": 4.77, "spin_orbit_coupling_included": true, "bare_ionisation_energy_eV": 6.06, "bare_electron_affinity_eV": 0.29}, "film": {"formula": "TiW", "space_group": "Fd-3m", "lattice_lengths_A": [6.341, 6.341, 6.341], "face": "(110)", "cells_in_the_ending": 1, "outer_planes_before_relaxing": "Ti₂W₂, Ti₂W₂ at 2.2 Å", "on_the_relaxed_bare_face": "each element's outermost atom lies at a depth of 0.0 Å for Ti and 0.3 Å for W", "note": "The lattice lengths are the unstrained crystal's, and the bare levels the strained film's.", "bare_work_function_eV": 4.7}, "fit": "3 cells of TiW(110) on 1 of Ba₂TiO₄(10-1), with [1-1-2] along [010], in 80.3 Å² and 156 atoms; the film is strained by −1.5% and −4.4% in the plane and +3.2% along its normal", "values": {"electron_barrier_eV": 1.3, "hole_barrier_eV": 4.46, "work_of_separation_J_per_m2": 1.89, "shortest_distance_across_A": 2.01, "interface_dipole_eV": 3.1}, "standard_errors": {}, "definitions": {"electron_barrier_eV": "The substrate's conduction edge less the Fermi level.", "hole_barrier_eV": "The Fermi level less the substrate's valence edge.", "work_of_separation_J_per_m2": "The energy to part the interface into two relaxed slabs, with the film still strained.", "shortest_distance_across_A": "The shortest distance between an atom of the substrate and one of the film.", "interface_dipole_eV": "How far joining raises the film's levels against the substrate's, from where a common vacuum level puts them."}, "search": ["the learned potential PET-MAD, with D3's dispersion, relaxed 32 placings, and has a work of separation of 1.94 J/m² for this one", "Ba₂TiO₄ ends, before relaxing and in one cell of its face, in O₂, O₂ at 1.2 Å, Ba₄Ti₂ at 1.5 Å, O₂ at 1.8 Å (the cut goes through a plane of O₄, and leaves it partly filled, with O₂)", "TiW ends, before relaxing and in one cell of its face, in Ti₂W₂, Ti₂W₂ at 2.2 Å", "TiW's indices are on its ordered cell's axes, and its (110) is the (110) face of its parent bcc"], "other_endings": [], "bonding": "shortest distance across 2.01 Å (Ti–O, the film's atom first); contacts within 1.17 times their covalent radii and 0.7 Å of both atoms' shortest: Ti–O 6.2 per nm² at 2.01–2.13 Å, W–O 3.7 per nm² at 2.12–2.36 Å, W–Ti 1.2 per nm² at 2.77 Å, W–Ba 3.7 per nm² at 3.29–3.71 Å, Ti–Ba 2.5 per nm² at 3.62–3.81 Å, Ti–Ti 1.2 per nm² at 3.71 Å", "structure": {"cell_A": [[7.654, 0.0, 0.0], [0.0, 10.497, 0.0], [0.0, 0.0, 44.8]], "symbols": "O O O O Ba Ba Ti Ti Ba Ba O O O O O O O O Ba Ba Ti Ti Ba Ba O O O O O O O O Ba Ba Ti Ti Ba Ba O O O O O O O O Ba Ba Ti Ti Ba Ba O O O O O O O O Ba Ba Ti Ti Ba Ba O O O O O O O O Ba Ba Ti Ti Ba Ba O O O O Ti Ti W W Ti Ti W W Ti Ti W W Ti Ti W W Ti Ti W W Ti Ti W W Ti Ti W W Ti Ti W W Ti Ti W W Ti Ti W W Ti Ti W W Ti Ti W W Ti Ti W W Ti Ti W W Ti Ti W W Ti Ti W W Ti Ti W W Ti Ti W W", "substrate_atoms": 84, "positions_from_the_learned_potential_A": [[0.94, 0.41, 6.87], [4.83, 2.4, 6.99], [5.27, 5.27, 8.0], [3.7, 9.78, 7.6], [3.8, 7.31, 8.29], [6.05, 0.28, 7.82], [5.72, 3.52, 8.08], [1.97, 10.09, 8.09], [2.19, 2.6, 7.35], [0.02, 6.22, 8.52], [7.55, 3.46, 8.03], [1.31, 8.5, 8.66], [1.93, 0.83, 9.46], [5.3, 2.92, 9.74], [2.4, 5.77, 9.72], [5.89, 7.61, 9.78], [6.22, 10.44, 10.63], [7.56, 5.06, 10.94], [0.02, 2.29, 10.92], [4.98, 5.15, 11.09], [5.53, 8.81, 11.1], [1.67, 5.25, 11.28], [1.2, 8.9, 11.28], [3.81, 1.31, 11.3], [3.76, 8.92, 11.3], [2.44, 3.67, 11.73], [2.03, 6.48, 12.58], [6.31, 8.31, 12.68], [1.34, 0.73, 12.72], [5.62, 2.57, 12.81], [5.21, 5.36, 13.75], [3.91, 0.06, 14.01], [3.83, 7.77, 14.07], [6.45, 0.15, 14.12], [5.97, 3.74, 14.16], [2.14, 0.24, 14.28], [2.62, 3.82, 14.32], [0.0, 6.7, 14.36], [0.08, 3.91, 14.43], [1.38, 9.12, 14.68], [1.79, 1.41, 15.62], [5.17, 3.25, 15.72], [2.49, 6.16, 15.76], [5.86, 8.0, 15.86], [6.27, 0.29, 16.8], [7.57, 5.49, 17.05], [7.65, 2.7, 17.12], [5.03, 5.58, 17.16], [5.51, 9.17, 17.2], [1.69, 5.67, 17.32], [1.21, 9.25, 17.36], [3.82, 1.64, 17.41], [3.74, 9.34, 17.47], [2.44, 4.05, 17.73], [2.03, 6.84, 18.67], [6.31, 8.68, 18.76], [1.34, 1.09, 18.8], [5.62, 2.93, 18.9], [5.1, 5.65, 19.91], [3.93, 0.52, 20.07], [3.86, 8.09, 20.22], [6.48, 0.53, 20.05], [5.91, 4.06, 20.27], [2.15, 0.5, 20.28], [2.5, 4.18, 20.44], [7.64, 7.02, 20.35], [0.01, 4.31, 20.64], [1.46, 9.33, 20.48], [1.66, 1.54, 21.71], [5.13, 3.47, 21.82], [2.15, 6.38, 22.29], [6.04, 7.89, 22.26], [6.35, 0.25, 22.66], [7.37, 5.2, 24.16], [7.53, 2.64, 23.22], [4.86, 5.68, 23.36], [5.47, 9.28, 23.24], [1.48, 5.72, 23.9], [1.25, 9.27, 23.15], [3.84, 1.71, 23.1], [3.79, 9.51, 22.72], [2.27, 3.99, 23.89], [1.31, 7.47, 24.94], [6.12, 8.89, 25.07], [0.98, 0.31, 37.93], [0.95, 8.17, 37.92], [6.07, 6.42, 37.72], [6.07, 9.06, 37.72], [7.35, 7.3, 35.56], [4.79, 8.17, 35.56], [7.36, 9.93, 35.6], [2.23, 9.05, 35.6], [0.97, 0.3, 33.28], [0.97, 8.18, 33.29], [6.07, 6.42, 33.28], [6.07, 9.05, 33.28], [7.34, 7.3, 30.96], [4.8, 8.18, 30.98], [7.34, 9.92, 30.99], [2.25, 9.05, 30.98], [0.98, 0.31, 28.74], [0.96, 8.18, 28.66], [6.1, 6.44, 28.68], [6.06, 9.05, 28.67], [7.4, 7.32, 26.21], [4.79, 8.15, 26.39], [7.3, 9.99, 26.48], [2.21, 9.07, 26.5], [3.53, 7.31, 37.93], [3.5, 4.67, 37.92], [0.97, 2.92, 37.72], [0.97, 5.56, 37.72], [2.25, 3.8, 35.56], [7.34, 4.67, 35.56], [2.25, 6.43, 35.6], [4.79, 5.55, 35.6], [3.52, 7.3, 33.28], [3.52, 4.68, 33.29], [0.97, 2.93, 33.28], [0.97, 5.56, 33.28], [2.23, 3.79, 30.96], [7.36, 4.7, 30.96], [2.24, 6.42, 30.97], [4.8, 5.56, 30.98], [3.54, 7.29, 28.72], [3.5, 4.66, 28.67], [0.99, 2.95, 28.66], [0.97, 5.55, 28.62], [2.38, 3.83, 25.86], [7.29, 4.69, 26.11], [2.32, 6.38, 26.45], [4.79, 5.53, 26.62], [6.08, 3.81, 37.93], [6.05, 1.17, 37.92], [3.52, 9.92, 37.72], [3.52, 2.06, 37.72], [4.8, 0.3, 35.56], [2.24, 1.17, 35.56], [4.8, 2.93, 35.6], [7.34, 2.05, 35.6], [6.07, 3.8, 33.28], [6.07, 1.18, 33.29], [3.52, 9.92, 33.28], [3.52, 2.06, 33.28], [4.79, 0.3, 30.98], [2.25, 1.19, 30.98], [4.79, 2.92, 30.98], [7.35, 2.06, 30.99], [6.12, 3.81, 28.7], [6.07, 1.18, 28.71], [3.52, 9.93, 28.68], [3.52, 2.05, 28.67], [4.73, 0.31, 26.42], [2.17, 1.13, 26.45], [4.87, 2.9, 26.51], [7.36, 2.07, 26.55]], "relaxed_positions_A": [[0.94, 0.41, 6.87], [4.83, 2.4, 6.99], [5.27, 5.27, 8.0], [3.7, 9.78, 7.6], [3.8, 7.31, 8.29], [6.05, 0.28, 7.82], [5.72, 3.52, 8.08], [1.97, 10.09, 8.09], [2.19, 2.6, 7.35], [0.02, 6.22, 8.52], [7.55, 3.46, 8.03], [1.31, 8.5, 8.66], [1.93, 0.83, 9.46], [5.3, 2.92, 9.74], [2.4, 5.77, 9.72], [5.89, 7.61, 9.78], [6.22, 10.44, 10.63], [7.56, 5.06, 10.94], [0.02, 2.29, 10.92], [4.98, 5.15, 11.09], [5.53, 8.81, 11.1], [1.67, 5.25, 11.28], [1.2, 8.9, 11.28], [3.81, 1.31, 11.3], [3.76, 8.92, 11.3], [2.44, 3.67, 11.73], [2.03, 6.48, 12.58], [6.31, 8.31, 12.68], [1.34, 0.73, 12.72], [5.62, 2.57, 12.81], [5.21, 5.36, 13.75], [3.91, 0.06, 14.01], [3.83, 7.77, 14.07], [6.45, 0.15, 14.12], [5.97, 3.74, 14.16], [2.14, 0.24, 14.28], [2.62, 3.82, 14.32], [0.0, 6.7, 14.36], [0.08, 3.91, 14.43], [1.38, 9.12, 14.68], [1.79, 1.41, 15.62], [5.17, 3.25, 15.72], [2.49, 6.16, 15.76], [5.86, 8.0, 15.86], [6.27, 0.29, 16.8], [7.57, 5.49, 17.05], [7.65, 2.7, 17.12], [5.03, 5.58, 17.16], [5.51, 9.17, 17.2], [1.69, 5.67, 17.32], [1.21, 9.25, 17.36], [3.82, 1.64, 17.41], [3.74, 9.34, 17.47], [2.44, 4.05, 17.73], [2.03, 6.84, 18.67], [6.31, 8.68, 18.76], [1.34, 1.09, 18.8], [5.62, 2.93, 18.9], [5.12, 5.67, 19.87], [3.94, 0.5, 19.98], [3.87, 8.09, 20.28], [6.49, 0.52, 20.08], [5.91, 4.08, 20.27], [2.18, 0.52, 20.28], [2.52, 4.21, 20.54], [7.67, 7.03, 20.36], [0.01, 4.31, 20.62], [1.46, 9.35, 20.49], [1.74, 1.59, 21.69], [5.13, 3.49, 21.81], [2.14, 6.44, 22.24], [6.07, 7.95, 22.18], [6.42, 0.26, 22.66], [7.38, 5.22, 24.14], [7.55, 2.68, 23.18], [4.93, 5.74, 23.35], [5.53, 9.29, 23.24], [1.5, 5.75, 23.88], [1.34, 9.3, 23.19], [3.88, 1.74, 23.18], [3.86, 9.53, 22.65], [2.3, 4.02, 23.83], [1.3, 7.48, 24.94], [6.17, 8.64, 24.99], [0.94, 0.33, 37.94], [0.91, 8.18, 37.94], [6.03, 6.44, 37.74], [6.03, 9.07, 37.73], [7.32, 7.32, 35.57], [4.75, 8.19, 35.57], [7.32, 9.94, 35.61], [2.2, 9.06, 35.61], [0.93, 0.31, 33.3], [0.93, 8.2, 33.3], [6.03, 6.44, 33.3], [6.03, 9.07, 33.3], [7.31, 7.29, 30.98], [4.77, 8.21, 31.0], [7.3, 9.93, 31.01], [2.2, 9.06, 30.98], [0.9, 0.31, 28.75], [0.92, 8.18, 28.67], [6.07, 6.45, 28.69], [6.01, 9.06, 28.69], [7.37, 7.36, 26.19], [4.74, 8.19, 26.35], [7.23, 9.99, 26.5], [2.16, 9.04, 26.49], [3.49, 7.32, 37.94], [3.46, 4.68, 37.94], [0.93, 2.94, 37.74], [0.93, 5.57, 37.73], [2.21, 3.82, 35.57], [7.3, 4.69, 35.57], [2.21, 6.45, 35.61], [4.75, 5.56, 35.61], [3.48, 7.31, 33.3], [3.48, 4.7, 33.3], [0.93, 2.94, 33.3], [0.93, 5.57, 33.3], [2.21, 3.81, 30.97], [7.34, 4.71, 30.96], [2.21, 6.43, 30.99], [4.75, 5.57, 30.99], [3.51, 7.31, 28.72], [3.45, 4.67, 28.66], [0.96, 2.97, 28.67], [0.92, 5.58, 28.64], [2.39, 3.85, 25.83], [7.29, 4.67, 26.1], [2.32, 6.39, 26.45], [4.74, 5.54, 26.62], [6.04, 3.82, 37.94], [6.02, 1.18, 37.94], [3.48, 9.94, 37.74], [3.48, 2.07, 37.73], [4.76, 0.32, 35.57], [2.2, 1.19, 35.57], [4.77, 2.95, 35.61], [7.3, 2.06, 35.61], [6.03, 3.81, 33.3], [6.04, 1.2, 33.3], [3.48, 9.94, 33.3], [3.48, 2.07, 33.3], [4.73, 0.31, 31.01], [2.18, 1.21, 31.0], [4.76, 2.95, 31.01], [7.29, 2.07, 31.01], [6.09, 3.84, 28.7], [6.01, 1.19, 28.74], [3.46, 9.95, 28.71], [3.46, 2.06, 28.71], [4.62, 0.4, 26.46], [2.05, 1.17, 26.47], [4.85, 2.96, 26.54], [7.26, 2.06, 26.54]], "largest_force_eV_per_A": 0.066}, "notes_on_the_results": {"warnings": ["Ba₂TiO₄'s bare levels, and so the dipole, are those of its partly filled plane, and may be far from a real surface's. So may the line-up, where the crystals hardly bond.", "The joined cell has rearranged, moving an atom of O in Ba₂TiO₄ by 1.2 Å, and another search could end elsewhere.", "Alone, the slab of Ba₂TiO₄ has rearranged, moving an atom of Ba by 1.3 Å. Its bare levels are that slab's, and the work is measured against it."]}, "run_times": ["structure search with the learned potential PET-MAD and D3 (156 atoms): 335 s on 16 vCPUs (AMD EPYC).", "r²SCAN+rVV10 potentials and edges of a bulk crystal in our DFT code (28 atoms): 15 s on 16 vCPUs (AMD EPYC).", "HSE06 band edges of a bulk crystal in our DFT code (28 atoms): 9 s on 60 vCPUs (AMD EPYC).", "r²SCAN+rVV10 relaxation of a slab in our DFT code, 3 runs (72 to 156 atoms): 53 to 1,772 s each on 16 vCPUs (AMD EPYC, Intel Xeon).", "r²SCAN+rVV10 single point of a slab in our DFT code (156 atoms): 257 s on 60 vCPUs (Intel Xeon).", "r²SCAN+rVV10 single point of a slab in our DFT code, 2 runs (72 to 84 atoms): 39 to 69 s each on 16 vCPUs (AMD EPYC)."]}